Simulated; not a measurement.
{"material": "amorphous Si₉₀Al₁₀ oxide", "family": "silicate, aluminate and oxynitride glasses", "design": {"Al": 10, "Mg": 0, "Sr": 0, "La": 0, "Y": 0, "Sc": 0, "Ta": 0, "Ti": 0, "nitrogen": 0}, "nominal_atomic_percent": {"Si": 30.51, "Al": 3.39, "O": 66.1}, "method": "One small cell of this glass, which a learned potential quenched from the melt. r²SCAN in the DFT code relaxed the atoms without spin, in a cell whose volume the potential had set, and HSE06 was run on the result. A gap lies between a cell's highest filled and lowest empty levels at Γ, so tail and defect states count. The formation energy is from the elements' crystals and O₂ and N₂ molecules, with no correction. The quench is many orders of magnitude faster than any real melt's, and the glass has no hydrogen or pores, so a deposited film may be denser or lighter. This composition may crystallise or unmix when it is really melted.", "check_against_measurements": "None of these values has been checked against measurements.", "atoms_in_the_cell": {"Al": 4, "O": 54, "Si": 24}, "shows_crystalline_order": false, "formation_energy_ev_per_atom": -2.919, "r2scan_gap_ev": 5.256, "hse06_gap_ev": 6.372, "relaxation": {"converged": true, "steps": 5, "energy_change_ev": -0.087, "largest_force_left_ev_per_angstrom": 0.026}, "structure_from_the_learned_potential": {"cubic_cell_side_angstrom": 10.709, "positions_angstrom": {"Al": [[3.652, 9.726, 3.305], [5.235, 4.551, 9.298], [1.927, 7.784, 4.347], [5.868, 7.621, 10.335]], "O": [[3.967, 5.565, 2.882], [6.349, 1.604, 4.444], [7.608, 3.829, 5.389], [3.234, 7.993, 2.962], [9.453, 8.337, 8.572], [4.481, 6.628, 6.84], [0.601, 6.946, 3.684], [6.416, 5.693, 3.997], [9.189, 0.287, 8.263], [10.039, 5.365, 1.974], [9.904, 0.395, 2.086], [5.314, 9.948, 3.661], [7.552, 7.634, 10.567], [6.323, 1.194, 1.902], [0.651, 4.293, 3.941], [2.227, 1.537, 8.621], [2.105, 9.635, 4.319], [5.902, 6.279, 8.959], [6.519, 0.294, 8.42], [7.845, 10.338, 3.5], [5.168, 3.872, 7.706], [6.1, 8.557, 7.389], [6.402, 3.536, 10.651], [9.076, 5.755, 4.461], [4.631, 4.022, 4.979], [10.66, 1.589, 10.338], [2.602, 6.656, 0.723], [8.946, 1.891, 4.131], [7.141, 6.254, 6.447], [7.884, 1.513, 6.497], [1.226, 1.655, 4.182], [9.03, 4.517, 10.37], [1.718, 0.326, 6.396], [3.631, 2.123, 6.483], [5.102, 7.18, 1.096], [0.823, 10.164, 9.149], [10.674, 2.779, 2.001], [2.447, 2.91, 2.294], [2.179, 7.19, 5.956], [3.711, 4.729, 10.072], [8.457, 2.219, 0.743], [4.33, 2.249, 0.69], [10.346, 10.4, 4.632], [0.977, 4.948, 10.437], [2.387, 6.461, 8.628], [2.187, 0.834, 0.403], [5.727, 3.677, 2.517], [9.407, 9.576, 10.604], [3.38, 0.488, 2.534], [7.964, 2.536, 8.858], [5.143, 9.058, 9.678], [4.062, 10.459, 7.641], [10.072, 6.93, 10.686], [2.814, 4.664, 6.746]], "Si": [[2.415, 5.69, 10.106], [10.243, 5.39, 0.371], [4.103, 3.675, 6.49], [1.171, 0.192, 4.893], [5.965, 6.922, 7.373], [1.314, 0.88, 9.779], [2.894, 6.272, 7.058], [7.847, 1.134, 8.036], [1.072, 2.927, 3.168], [8.05, 3.249, 10.285], [10.438, 5.615, 3.537], [9.024, 8.014, 10.173], [5.152, 4.732, 3.621], [7.679, 2.258, 5.109], [6.389, 0.38, 3.348], [3.755, 6.827, 1.868], [3.063, 1.623, 1.487], [5.746, 2.617, 1.328], [2.95, 0.908, 7.295], [9.951, 1.681, 1.097], [9.945, 9.836, 9.059], [9.276, 0.368, 3.594], [5.426, 9.79, 8.28], [7.603, 5.424, 5.083]]}}, "structure_relaxed_by_dft": {"cubic_cell_side_angstrom": 10.709, "positions_angstrom": {"Al": [[3.668, 9.732, 3.284], [5.2, 4.573, 9.273], [1.916, 7.783, 4.346], [5.853, 7.644, 10.332]], "O": [[3.965, 5.574, 2.899], [6.365, 1.586, 4.437], [7.591, 3.828, 5.386], [3.241, 7.992, 2.962], [9.488, 8.355, 8.571], [4.468, 6.6, 6.825], [0.595, 6.949, 3.662], [6.414, 5.694, 3.994], [9.205, 0.301, 8.264], [10.019, 5.359, 1.975], [9.951, 0.41, 2.121], [5.338, 9.922, 3.635], [7.545, 7.656, 10.492], [6.308, 1.191, 1.897], [0.657, 4.298, 3.931], [2.252, 1.536, 8.631], [2.121, 9.644, 4.308], [5.866, 6.281, 8.959], [6.532, 0.26, 8.435], [7.866, 10.344, 3.481], [5.167, 3.863, 7.704], [6.088, 8.541, 7.403], [6.424, 3.52, 10.694], [9.072, 5.748, 4.467], [4.63, 4.035, 4.993], [10.655, 1.568, 10.324], [2.597, 6.638, 0.739], [8.959, 1.883, 4.163], [7.128, 6.237, 6.449], [7.85, 1.506, 6.512], [1.224, 1.65, 4.144], [9.02, 4.513, 10.373], [1.728, 0.342, 6.383], [3.63, 2.131, 6.473], [5.109, 7.18, 1.105], [0.835, 10.164, 9.147], [0.001, 2.793, 1.96], [2.471, 2.93, 2.296], [2.162, 7.187, 5.953], [3.695, 4.724, 10.07], [8.481, 2.191, 0.765], [4.328, 2.251, 0.668], [10.358, 10.392, 4.648], [0.961, 4.954, 10.438], [2.389, 6.467, 8.636], [2.171, 0.84, 0.422], [5.696, 3.663, 2.54], [9.396, 9.585, 10.594], [3.41, 0.514, 2.541], [7.947, 2.523, 8.882], [5.097, 9.069, 9.688], [4.073, 10.473, 7.625], [10.063, 6.945, 10.692], [2.8, 4.66, 6.767]], "Si": [[2.4, 5.692, 10.109], [10.229, 5.402, 0.372], [4.086, 3.687, 6.496], [1.18, 0.203, 4.877], [5.946, 6.916, 7.358], [1.326, 0.87, 9.778], [2.877, 6.27, 7.062], [7.841, 1.123, 8.047], [1.084, 2.944, 3.151], [8.062, 3.223, 10.316], [10.43, 5.614, 3.531], [9.025, 8.032, 10.152], [5.147, 4.738, 3.631], [7.679, 2.252, 5.116], [6.405, 0.369, 3.341], [3.761, 6.821, 1.865], [3.072, 1.638, 1.492], [5.735, 2.611, 1.339], [2.958, 0.917, 7.292], [9.981, 1.663, 1.098], [9.954, 9.847, 9.062], [9.294, 0.371, 3.61], [5.417, 9.78, 8.288], [7.596, 5.421, 5.082]]}}, "run_times": ["a learned potential's quench at 7 K/ps in LAMMPS, 4 melts to a run, 4 runs (399 to 401 atoms): 4,412 to 4,621 s each on 4 vCPUs (AMD EPYC).", "a learned potential's quench of 6 small cells in LAMMPS (80 atoms): 240 s on 4 vCPUs (AMD EPYC).", "r²SCAN relaxation, 6 runs (80 to 82 atoms): 17 to 123 s each on 16 vCPUs (AMD EPYC, Intel Xeon).", "r²SCAN single point, 6 runs (80 to 82 atoms): 6 to 12 s each on 16 vCPUs (AMD EPYC).", "HSE06 single point, 6 runs (80 to 82 atoms): 13 to 43 s each on 16 vCPUs (AMD EPYC, Intel Xeon)."]}